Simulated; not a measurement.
{"formula": "ScWIr6", "space_group": "P4/mmm", "property": "plasma frequency and Fermi velocity", "method": {"name": "r²SCAN", "program": "The DFT code and BoltzTraP2 26.3.1", "known_error": "In our tests on 28 metals, its plasma frequencies missed the measured ones by 13% in the median and were mostly too high, most of all in the magnets Fe and FeSn, at 1.7 and 2.6 times the measured."}, "notes": ["BoltzTraP2 interpolated the bands from 1080 irreducible k-points. The sums over the Fermi surface are at 300 K, without spin–orbit coupling. The plasma frequency is Drude's, unscreened. All electrons are taken to have one mean free path λ, which isn't calculated. Correlations that make electrons heavier are left out."], "structure": {"cell": {"a": 5.503, "c": 3.885}, "sites": [["Sc", "1a", 0, 0, 0], ["W", "1c", 0.5, 0.5, 0], ["Ir", "2f", 0, 0.5, 0], ["Ir", "4k", 0.2569, 0.2569, 0.5]], "relaxed_in": "r²SCAN", "starting_structure": "a guess, made by putting other elements into another crystal's structure, and relaxing or resizing it with learned potentials"}, "values": {"plasma_frequency_eV": 4.96, "rms_fermi_velocity_1e5_m_per_s": 5.54, "resistivity_times_mean_free_path_1e-16_ohm_m2": 11.9, "lowest_plasma_frequency_eV": 4.75, "highest_plasma_frequency_eV": 5.06, "resistivity_times_mean_free_path_along_best_axis_1e-16_ohm_m2": 11.7, "resistivity_times_mean_free_path_along_worst_axis_1e-16_ohm_m2": 12.6}, "ground_state": {"method": "r²SCAN", "program": "dft", "energy_above_hull_meV_per_atom": 0, "magnetic_order": "none"}, "notes_on_the_results": {"notes": ["The plasma frequency is 5.06 eV in the ab plane and 4.75 along c, with a root mean square of 4.96. On their own k-mesh, these sums have 0.45 states per eV and atom at the Fermi level.", "The resistivity times λ is 11.7 × 10⁻¹⁶ Ω m² in the ab plane and 12.6 along c, with a harmonic mean of 11.9."]}, "run_times": {"this_property": ["r²SCAN single point with band energies, 2 runs (8 atoms, 350 k-points): 11 s (bands at 70 k-points) and 16 s (bands at 180 k-points) on 4 vCPUs (AMD EPYC).", "r²SCAN single point with band energies, 5 runs (8 atoms, 350 k-points): from 11 s (bands at 420 k-points) to 16 s (bands at 1,080 k-points) on 16 vCPUs (AMD EPYC), summing to 64 s.", "BoltzTraP2, band interpolation and Boltzmann transport, 4 runs (8 atoms, 8 bands): from 9 s (420 irreducible k-points) to 16 s (1,080 irreducible k-points) on 4 vCPUs (Intel Xeon), summing to 45 s.", "Together these used 22 vCPU-minutes."]}}